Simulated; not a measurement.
{"formula": "Zr4AuZn", "space_group": "P4/mmm", "property": "Bader charges", "method": {"name": "r²SCAN, with Bader's analysis of the density", "program": "our DFT code", "known_error": "In our tests on over 100 crystals, our DFT code's and VASP's mean charges of an element differed by 0.01 e in the median, and by about 0.3 e at most, in perchlorates, where our DFT code's match a calculation with all the electrons."}, "notes": ["A Bader charge is not an oxidation state: in a salt it's usually smaller, and in an alloy it also counts how the atoms share the space.", "Our own script averages the atoms' charges, and gives any maximum of the density on a bond between two like atoms of a non-metal or metalloid to those atoms.", "Electrons between the atoms, as in an electride, count as an atom's unless the density has a maximum there.", "The values leave out spin–orbit coupling."], "caution": "Some of these results are doubtful; see the notes after them.", "structure": {"cell": {"a": 3.295, "c": 11.451}, "sites": [["Zr", "2g", 0, 0, 0.3479], ["Zr", "2h", 0.5, 0.5, 0.1633], ["Au", "1a", 0, 0, 0], ["Zn", "1d", 0.5, 0.5, 0.5]], "relaxed_in": "r²SCAN", "starting_structure": "a guess, made by putting other elements into a structure that a learned potential had relaxed, and scaling its cell"}, "values": {"mean_charges_e": {"Zr": null, "Au": -1.53, "Zn": -1.21}, "mean_basin_volumes_Å3": {"Zr": 18.6, "Au": 25.8, "Zn": 21.3}, "electrons_outside_the_atoms_per_formula_unit": null}, "ground_state": {"method": "r²SCAN", "program": "our DFT code", "energy_above_hull_meV_per_atom": 27, "magnetic_order": "none"}, "notes_on_the_results": {"notes": ["The density has maxima away from the nuclei, whose 0.54 electrons per formula unit belong to no atom.", "Some are so faint that a small change of the density could remove them. Zr has +0.82 e with them and about +0.69 without, so its charge is not settled.", "The basins leave out 2% of the cell, where the density is under 0.001 electrons per bohr³ or belongs to no atom."]}, "run_times": {"this_property": ["Our DFT code, r²SCAN single point with Bader charges (6 atoms, 726 k-points): 26 s on 4 vCPUs (AMD EPYC)."]}}